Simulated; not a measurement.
{"material": "amorphous Sb₂₃Si₆Se₇₁", "family": "chalcogenide glasses", "design": {"Ge": 0, "As": 0, "Sb": 23, "Si": 6, "Ga": 0, "chalcogens": {"Se": 100}}, "nominal_atomic_percent": {"Sb": 23, "Si": 6, "Se": 71.0}, "method": "One small cell of this glass. Two learned potentials were used, both NEPs fitted to r²SCAN-D3. The second is the first, fitted further with 1,739 structures of Sb with S, Se or Te. The second quenched this cell from the melt, at the density of its own larger glasses. The first's quench, which is also among the runs, only gave the glass's own record its density. r²SCAN-D3 in the DFT code relaxed the atoms without spin, with the volume held, and HSE06 was run on the result. A gap lies between a cell's highest filled and lowest empty levels at Γ. The gap without tail states leaves about four orbitals per hundred atoms out of each band. The formation energy is from the elements' crystals, with no correction. The quench is many orders of magnitude faster than any real melt's, and the glass has no hydrogen or pores, so a deposited film may be denser or lighter. This composition may crystallise or unmix when it is really melted. The potentials' structures are approximate, which can leave the gaps a little too narrow, and the second's haven't been compared with measurements. No glass with Sb and without Ge was compared with measurements.", "check_against_measurements": "None of these values has been checked against measurements.", "atoms_in_the_cell": {"Sb": 18, "Se": 56, "Si": 5}, "shows_crystalline_order": false, "formation_energy_ev_per_atom": -0.165, "r2scan_gap_ev": null, "r2scan_gap_without_tail_states_ev": 1.597, "hse06_gap_ev": null, "hse06_gap_without_tail_states_ev": 2.062, "relaxation": {"converged": true, "largest_force_left_ev_per_angstrom": 0.023}, "structure_from_the_learned_potential": {"cubic_cell_side_angstrom": 13.465, "positions_angstrom": {"Sb": [[1.338, 11.565, 9.038], [6.741, 0.112, 1.225], [1.006, 2.772, 6.777], [4.149, 9.561, 11.348], [6.226, 7.911, 8.743], [8.891, 1.051, 4.911], [9.025, 12.969, 10.583], [10.923, 12.137, 7.446], [9.227, 4.487, 5.428], [9.4, 7.972, 3.558], [5.174, 3.318, 13.37], [7.265, 7.398, 12.828], [1.875, 7.618, 8.924], [5.627, 5.922, 2.763], [10.679, 0.622, 1.323], [13.394, 4.693, 3.528], [9.849, 7.636, 7.22], [1.228, 10.99, 1.631]], "Se": [[0.198, 10.062, 5.617], [13.052, 13.426, 4.181], [3.139, 9.969, 7.308], [0.584, 12.891, 13.43], [2.298, 7.766, 3.744], [3.15, 2.788, 9.831], [4.85, 11.839, 0.272], [6.541, 0.091, 11.167], [4.63, 9.892, 3.57], [3.068, 3.992, 7.811], [5.295, 10.28, 8.166], [8.974, 2.172, 2.554], [12.195, 10.423, 2.201], [1.724, 12.624, 3.587], [12.692, 4.97, 8.882], [10.325, 6.335, 10.997], [8.998, 5.273, 7.891], [6.575, 11.097, 4.157], [0.733, 5.746, 10.463], [3.166, 4.98, 13.399], [4.16, 7.06, 10.212], [2.786, 6.172, 5.442], [5.511, 3.342, 2.492], [6.225, 3.75, 9.925], [5.961, 13.305, 3.747], [9.013, 1.48, 8.874], [8.934, 12.185, 1.037], [1.436, 9.462, 10.818], [12.423, 9.94, 7.625], [7.198, 9.133, 10.891], [3.449, 1.378, 0.05], [12.775, 4.921, 13.37], [12.983, 2.621, 8.879], [11.476, 4.424, 1.781], [12.64, 13.031, 10.159], [12.42, 11.768, 12.123], [7.367, 9.301, 1.15], [7.195, 2.859, 5.649], [8.833, 11.194, 8.633], [10.102, 11.225, 5.067], [8.491, 4.607, 10.945], [3.229, 12.735, 10.427], [3.913, 8.369, 0.224], [8.242, 5.803, 2.561], [1.583, 2.821, 2.79], [5.148, 5.913, 5.347], [8.635, 3.541, 13.058], [10.934, 2.513, 5.683], [5.557, 0.767, 7.754], [10.219, 1.896, 12.497], [9.878, 7.506, 12.93], [11.281, 6.911, 5.117], [2.11, 0.37, 7.036], [7.829, 8.111, 5.624], [0.877, 6.706, 2.197], [0.174, 2.794, 12.821]], "Si": [[2.065, 3.107, 0.598], [3.522, 0.783, 8.785], [12.243, 11.284, 4.315], [6.819, 1.603, 9.469], [5.193, 9.886, 1.353]]}}, "structure_relaxed_by_dft": {"cubic_cell_side_angstrom": 13.465, "positions_angstrom": {"Sb": [[1.369, 11.399, 9.06], [6.832, 0.413, 0.988], [1.158, 2.964, 6.699], [4.365, 9.815, 11.583], [6.424, 8.226, 9.043], [8.572, 0.871, 4.69], [9.165, 12.883, 10.628], [11.178, 11.708, 7.68], [9.284, 4.224, 5.237], [9.471, 8.115, 3.453], [4.97, 3.956, 13.214], [7.57, 7.467, 13.234], [1.907, 7.641, 9.083], [5.764, 6.185, 2.838], [10.603, 0.776, 1.063], [13.27, 4.416, 3.534], [9.803, 7.559, 7.047], [1.192, 10.667, 1.478]], "Se": [[0.45, 10.179, 5.697], [13.262, 13.28, 3.955], [3.361, 10.151, 7.429], [0.712, 12.838, 0.144], [1.773, 6.992, 4.911], [2.906, 2.787, 9.939], [4.683, 11.674, 0.227], [6.618, 13.295, 11.036], [4.408, 9.906, 3.577], [3.121, 4.066, 7.957], [5.445, 10.548, 8.41], [8.593, 2.101, 2.268], [12.193, 10.223, 2.218], [1.827, 12.107, 3.574], [12.616, 5.273, 8.878], [10.494, 6.71, 11.077], [9.215, 5.11, 7.658], [6.175, 11.394, 4.158], [0.734, 5.835, 10.555], [2.647, 5.158, 13.429], [4.307, 7.173, 10.202], [3.331, 5.203, 5.034], [5.455, 3.675, 2.34], [6.391, 3.551, 10.013], [5.608, 0.055, 3.371], [8.994, 1.148, 8.678], [8.878, 12.271, 0.904], [1.306, 9.456, 10.868], [12.558, 9.463, 7.531], [7.088, 9.395, 11.301], [3.661, 1.707, 13.311], [12.583, 4.693, 13.224], [12.871, 2.97, 8.611], [11.408, 4.216, 1.747], [12.497, 12.886, 10.304], [12.178, 12.176, 12.534], [7.378, 9.436, 1.469], [7.161, 2.787, 5.642], [9.203, 10.729, 8.917], [10.283, 11.196, 5.128], [8.649, 4.993, 10.938], [3.03, 12.793, 10.484], [4.088, 8.171, 0.187], [8.329, 5.954, 2.36], [1.55, 2.679, 2.664], [5.473, 6.156, 5.418], [8.78, 3.808, 12.965], [10.801, 2.062, 5.367], [5.375, 0.754, 7.729], [10.071, 1.93, 12.222], [10.066, 8.048, 12.992], [11.292, 7.014, 4.993], [1.904, 0.496, 7.093], [7.796, 8.238, 5.419], [0.877, 6.674, 2.766], [0.087, 2.642, 12.596]], "Si": [[1.909, 3.078, 0.444], [3.389, 0.873, 8.826], [12.359, 11.209, 4.281], [6.824, 1.469, 9.411], [5.116, 9.789, 1.394]]}}, "notes_on_the_results": {"why_null": "Values of r2scan_gap_ev and hse06_gap_ev that aren't known to be sound are left out."}, "run_times": ["the first learned potential's quench at 0.5 K/ps in LAMMPS, 4 melts to a run, 4 runs (400 atoms): 6,261 to 7,313 s each on 4 vCPUs (AMD EPYC).", "the second learned potential's quench at 0.5 K/ps in LAMMPS, 16 melts to a run: 4,612 s on 16 vCPUs (Intel Xeon).", "the second learned potential's quench of small cells in LAMMPS, 6 cells to a run: 125 s on 8 vCPUs (AMD EPYC).", "r²SCAN-D3 relaxation of the atoms in the DFT code, 6 cells to a run: 480 s on 16 vCPUs (Intel Xeon).", "HSE06 single point, 6 cells to a run: 160 s on 16 vCPUs (Intel Xeon).", "r²SCAN-D3 single point, 6 cells to a run: 150 s on 16 vCPUs (Intel Xeon)."]}